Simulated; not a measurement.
{"series": "Selective deposition: MoO₂(acac)₂ [bis(acetylacetonato)dioxomolybdenum] on a layer of BuSH [butanethiol] on each surface", "what_changes": "the surface", "about": "These values are gathered from the members' own records, and the series may have further members that aren't given here. A pair of members is compared in the methods that have both. The methods disagree on it if two put it in opposite orders, each by more than any stated margin, and it's otherwise too close to tell if one is within that margin. Signs are counted likewise. A percentage is null where the mean size is within the margin. Agreement between methods doesn't show that they're right.", "quantities": [{"quantity": "the whole precursor's adsorption energy on the full layer, in eV", "methods_and_checks": ["Plane-wave PAW DFT on slabs in the DFT code. Learned potentials proposed the structures, r²SCAN+rVV10 converged them, and any other method is a single point on those. Energies have no zero-point terms. Each member has the fastest of its searched reactions, by transition-state theory at 250 °C and 10 Pa, so the sort can change along the series. A product can fall back until its by-product leaves, or until a further step uses it up, which is assumed to take a second. An H atom that splits off an arriving molecule on a metal is assumed not to return. The layer is one packing in a small periodic cell, on an ideal slab, and a missing molecule repeats in every cell. A real layer has a range of gaps, and boundaries and dirt, and can spread aside to make room. A co-reactant can also change it, as by hydrolysing a silane's remaining ligands. So these numbers don't say whether a real film grows. No barrier in a layer has been checked against a measurement. Forty cases on layers were searched again, from another seed and with twice the effort. In r²SCAN+rVV10, 76 bound states moved by 0.06 eV on average (5% of the binding), and three were lower by 0.2 to 0.9 eV. 126 reactions' tops moved by 0.15 eV (13% of their mean distance from the gas's level): 12 were lower by 0.2 to 1.3 eV, and 14 higher by 0.2 to 1.0. So the fastest rate at 250 °C moved over a hundredfold on 17 of 75 faces. Both searches share their potentials and their rules for sites, and can miss the same path. These are calculated steps on ideal slabs, and no forecast of whether or where a film grows, even where the methods agree. A rule that we built on such steps called 22 of 50 published cases of selective deposition rightly (44%), where always saying “no selectivity” gets 25."], "members": [{"member": "bare Mo(110)", "r²SCAN+rVV10": -0.81, "rev-vdW-DF2": -0.69, "optB88-vdW": -0.94}, {"member": "bare W(110)", "r²SCAN+rVV10": -0.7, "rev-vdW-DF2": -0.6, "optB88-vdW": -0.89}]}, {"quantity": "the energy of the fastest reaction's top on the full layer, from the reactants, in eV", "methods_and_checks": ["Plane-wave PAW DFT on slabs in the DFT code. Learned potentials proposed the structures, r²SCAN+rVV10 converged them, and any other method is a single point on those. Energies have no zero-point terms. Each member has the fastest of its searched reactions, by transition-state theory at 250 °C and 10 Pa, so the sort can change along the series. A product can fall back until its by-product leaves, or until a further step uses it up, which is assumed to take a second. An H atom that splits off an arriving molecule on a metal is assumed not to return. The layer is one packing in a small periodic cell, on an ideal slab, and a missing molecule repeats in every cell. A real layer has a range of gaps, and boundaries and dirt, and can spread aside to make room. A co-reactant can also change it, as by hydrolysing a silane's remaining ligands. So these numbers don't say whether a real film grows. No barrier in a layer has been checked against a measurement. Forty cases on layers were searched again, from another seed and with twice the effort. In r²SCAN+rVV10, 76 bound states moved by 0.06 eV on average (5% of the binding), and three were lower by 0.2 to 0.9 eV. 126 reactions' tops moved by 0.15 eV (13% of their mean distance from the gas's level): 12 were lower by 0.2 to 1.3 eV, and 14 higher by 0.2 to 1.0. So the fastest rate at 250 °C moved over a hundredfold on 17 of 75 faces. Both searches share their potentials and their rules for sites, and can miss the same path. These are calculated steps on ideal slabs, and no forecast of whether or where a film grows, even where the methods agree. A rule that we built on such steps called 22 of 50 published cases of selective deposition rightly (44%), where always saying “no selectivity” gets 25."], "members": [{"member": "bare Mo(110)", "note": "MoO₂(acac)₂ → C₁₀H₁₃MoO₆* + H*, by C–H scission. Its top is a constrained structure, and no saddle. Somewhere on its path inhibitors have moved across the face, with no barrier calculated for that.", "r²SCAN+rVV10": 4.09, "rev-vdW-DF2": 4.48, "optB88-vdW": 4.32}, {"member": "bare W(110)", "note": "MoO₂(acac)₂ → MoO(acac)₂* + O*. Its top is a constrained structure, and no saddle.", "r²SCAN+rVV10": 5.29, "rev-vdW-DF2": 5.66, "optB88-vdW": 5.02}]}, {"quantity": "the whole precursor's adsorption energy on the layer with one molecule missing, in eV", "methods_and_checks": ["Plane-wave PAW DFT on slabs in the DFT code. Learned potentials proposed the structures, r²SCAN+rVV10 converged them, and any other method is a single point on those. Energies have no zero-point terms. Each member has the fastest of its searched reactions, by transition-state theory at 250 °C and 10 Pa, so the sort can change along the series. A product can fall back until its by-product leaves, or until a further step uses it up, which is assumed to take a second. An H atom that splits off an arriving molecule on a metal is assumed not to return. The layer is one packing in a small periodic cell, on an ideal slab, and a missing molecule repeats in every cell. A real layer has a range of gaps, and boundaries and dirt, and can spread aside to make room. A co-reactant can also change it, as by hydrolysing a silane's remaining ligands. So these numbers don't say whether a real film grows. No barrier in a layer has been checked against a measurement. Forty cases on layers were searched again, from another seed and with twice the effort. In r²SCAN+rVV10, 76 bound states moved by 0.06 eV on average (5% of the binding), and three were lower by 0.2 to 0.9 eV. 126 reactions' tops moved by 0.15 eV (13% of their mean distance from the gas's level): 12 were lower by 0.2 to 1.3 eV, and 14 higher by 0.2 to 1.0. So the fastest rate at 250 °C moved over a hundredfold on 17 of 75 faces. Both searches share their potentials and their rules for sites, and can miss the same path. These are calculated steps on ideal slabs, and no forecast of whether or where a film grows, even where the methods agree. A rule that we built on such steps called 22 of 50 published cases of selective deposition rightly (44%), where always saying “no selectivity” gets 25."], "members": [{"member": "bare Mo(110)", "r²SCAN+rVV10": -0.86, "rev-vdW-DF2": -0.67, "optB88-vdW": -0.99}, {"member": "bare W(110)", "r²SCAN+rVV10": -0.92, "rev-vdW-DF2": -0.8, "optB88-vdW": -1.14}]}, {"quantity": "the energy of the fastest reaction's top on the layer with one molecule missing, from the reactants, in eV", "methods_and_checks": ["Plane-wave PAW DFT on slabs in the DFT code. Learned potentials proposed the structures, r²SCAN+rVV10 converged them, and any other method is a single point on those. Energies have no zero-point terms. Each member has the fastest of its searched reactions, by transition-state theory at 250 °C and 10 Pa, so the sort can change along the series. A product can fall back until its by-product leaves, or until a further step uses it up, which is assumed to take a second. An H atom that splits off an arriving molecule on a metal is assumed not to return. The layer is one packing in a small periodic cell, on an ideal slab, and a missing molecule repeats in every cell. A real layer has a range of gaps, and boundaries and dirt, and can spread aside to make room. A co-reactant can also change it, as by hydrolysing a silane's remaining ligands. So these numbers don't say whether a real film grows. No barrier in a layer has been checked against a measurement. Forty cases on layers were searched again, from another seed and with twice the effort. In r²SCAN+rVV10, 76 bound states moved by 0.06 eV on average (5% of the binding), and three were lower by 0.2 to 0.9 eV. 126 reactions' tops moved by 0.15 eV (13% of their mean distance from the gas's level): 12 were lower by 0.2 to 1.3 eV, and 14 higher by 0.2 to 1.0. So the fastest rate at 250 °C moved over a hundredfold on 17 of 75 faces. Both searches share their potentials and their rules for sites, and can miss the same path. These are calculated steps on ideal slabs, and no forecast of whether or where a film grows, even where the methods agree. A rule that we built on such steps called 22 of 50 published cases of selective deposition rightly (44%), where always saying “no selectivity” gets 25."], "members": [{"member": "bare Mo(110)", "note": "MoO₂(acac)₂ → C₁₀H₁₃MoO₆* + H*, by C–H scission. Its product has a MoC₁₀H₁₃O₆ with no bond to the face or the layer. Whether that would stay wasn't calculated.", "r²SCAN+rVV10": 0.66, "rev-vdW-DF2": 0.99, "optB88-vdW": 0.63}, {"member": "bare W(110)", "note": "MoO₂(acac)₂ → C₁₀H₁₃MoO₆* + H*, by C–H scission.", "r²SCAN+rVV10": 0.69, "rev-vdW-DF2": 0.79, "optB88-vdW": 0.43}]}]}